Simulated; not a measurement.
{"formula": "Ba4La2Cu2O9", "space_group": "P-4n2", "property": "magnetic ground state among collinear orders", "method": {"name": "r²SCAN", "program": "dft", "known_error": "On insulators without a U in our tests, it told rightly whether a magnet has a net moment or is an antiferromagnet in 124 of 135, missed measured ordered moments by 0.4 μB on average, and gave an order to 9 of 22 that really have none. Its competing phases and elements may have used any of our builds. Put on one zero, their energies agreed within 0.13 meV per atom in nine of ten, but about one magnetic run in fifty ended in another state."}, "notes": ["The moments are spins alone, and a site's is that within a sphere whose radius is about 0.4 of its atom's shortest bond.", "A label such as O4 counts that element's sites, in the structure's order."], "caution": "Some of these results are doubtful; see the notes after them.", "values": {"magnetic_order": "antiferromagnetic", "kind_of_order_is_decided_in_this_method": true, "net_moment_μB_per_formula_unit": 0.0, "site_moments_μB": {"Cu": [0.51, -0.51], "O4": [0.08, -0.08]}, "list_of_orders": [{"order": "the ground state's order (spins opposed in all of the Cu–Cu pairs at 3.52 Å and all at 3.91 Å)", "energy_meV_per_magnetic_atom": -108}, {"order": "spins opposed in none of the Cu–Cu pairs at 3.52 Å and all at 3.91 Å", "energy_meV_per_magnetic_atom": -107}, {"order": "no moments", "energy_meV_per_magnetic_atom": 0}]}, "structure": {"cell": {"a": 12.037, "c": 3.907}, "sites": [["Ba", "8i", 0.1116, 0.1702, 0.7578], ["La", "4f", 0.3885, 0.1115, 0.25], ["Cu", "4f", 0.1044, 0.3956, 0.25], ["O", "2a", 0, 0, 0], ["O", "4f", 0.2529, 0.2471, 0.25], ["O", "4g", 0.4037, 0.9037, 0.25], ["O", "8i", 0.0206, 0.713, 0.2508]], "relaxed_in": "r²SCAN", "starting_structure": "a guess, made by putting other elements into another crystal's structure, and relaxing or resizing it with learned potentials"}, "ground_state": {"method": "r²SCAN", "program": "dft", "energy_above_hull_meV_per_atom": 0}, "notes_on_the_results": {"notes": ["By their coarse meshes of k-points, the list's energies can be several meV off.", "Spins are opposed in all of the Cu–Cu pairs at 3.55 Å and in all at 3.91 Å. The pairs that O bridges at over 140° are Cu–O–Cu at 3.91 Å (172°), all opposed.", "This is the lowest state found from 12 collinear starts. The list's distances and energies, per Cu, are from rougher runs with fewer k-points, on the structure relaxed from parallel spins. With the two compared states relaxed and with the full k-points, this state lies 99 meV per Cu below the state without moments. In the list, the state at 0 is a metal.", "Without a U, the gap in r²SCAN of a compound with moments on an open d shell can be several times too narrow."]}}